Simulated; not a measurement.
{"formula": "La10Sn3As3", "space_group": "P-62m", "property": "a calculation that gave no result", "of": {"calculation": "magnetocrystalline anisotropy", "settings": {"functional": "r2SCAN", "self-consistent": false}}, "method": {"name": "magnetocrystalline anisotropy, for the crystal as relaxed in r²SCAN", "program": "dft"}, "caution": "The crystal's structure or ground state is in some doubt; see the notes after the results.", "structure": {"cell": {"a": 9.319, "c": 6.742}, "sites": [["La", "3f", 0.2545, 0, 0], ["La", "3g", 0.7504, 0, 0.5], ["La", "4h", "1/3", "2/3", 0.272], ["Sn", "3f", 0.6116, 0, 0], ["As", "3g", 0.3763, 0, 0.5]], "relaxed_in": "r²SCAN", "starting_structure": "a guess, made by putting other elements into a known structure and scaling its cell"}, "ground_state": {"method": "r²SCAN", "program": "dft", "energy_above_hull_meV_per_atom": 78, "magnetic_order": "ferromagnetic", "kind_of_order_is_decided_in_this_method": false}, "notes_on_the_results": {"notes": ["The anisotropy is not settled, since the spins' response to spin–orbit coupling could not be solved.", "The remaining notes are on the crystal's structure and ground state.", "The magnetic order is undecided, since the lowest states are too close to rank with confidence. DFT often gives a metal weak moments that the real one lacks, so this one's may not be real."]}, "run_times": {"this_calculation": ["r²SCAN single point with force-theorem magnetic anisotropy, stopped by an error (16 atoms, 96 k-points, spin-polarised): 3.4 min on 16 vCPUs (Intel Xeon)."]}}